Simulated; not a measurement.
{"material": "Ibam Ba₂ZnAs₂(010) on I4₁/amd YVO₄(100)", "family": "junctions of semiconductors and insulators", "design": {"substrate": "YVO4", "film": "Ba2ZnAs2", "fit": 1}, "method": "One abrupt interface between two stoichiometric slabs in vacuum, at 0 K, with the film strained to the substrate. Indices are on the axes of each space group's standard setting. Each crystal was relaxed beforehand in r²SCAN+rVV10 in VASP. The learned potential PET-MAD ranked its faces and endings, and with D3 chose the arrangement, and but for magnetic metals and some other magnets set the film's thinning and inner displacements and each slab's far face, which DFT holds as they are. r²SCAN+rVV10 in our DFT code (PAW, 480 eV, dipole correction) relaxed up to 6 Å on each side of the interface, and the same atoms of each slab alone, for up to three pairs of endings. The values are those of the pair with the highest work of separation less the cost of its two cuts, which is the potential's less what the bare slabs gain in DFT. Band edges are those of the unstrained bulk crystals in HSE06, plus any spin–orbit shift from r²SCAN in VASP, lined up by the atoms' potentials in each slab's middle, and followed to the interface along any field there.", "check_against_measurements": {"summary": "The valence offsets were compared with published measurements on 103 pairs, whatever face was measured, and the conduction offsets on 40, many of them derived from measured gaps. They were 0.91 and 0.93 eV off (root mean square). Half of the valence offsets were within 0.38 eV, but 19 missed by over 1 eV, and the worst by 3.9 eV. Sorted afterwards, those with a face that is said to be made neutral by a partly filled plane, or with a warning of a field, did no better than predicting no change, and those with a gap of over 6 eV were about 1.2 eV off. The work and the dipole are unchecked. About a fifth of the library was added after this comparison: most of its magnets, ordered alloys and semimetals, every crystal of over 24 atoms, and those with Pr, Nd or a noble gas.", "properties": {"valence offset": {"bar": "missed, with a mean error in a change of 0.92 eV, against a bar of 0.35 and 1.76 for predicting no change", "least_change_taken_as_resolved": "0.95 eV"}, "conduction offset": {"bar": "missed, with a mean error in a change of 0.70 eV, against a bar of 0.35 and 1.42 for predicting no change", "least_change_taken_as_resolved": "0.95 eV"}}}, "known_limit": "Our DFT code often warns that a k-mesh, which is shifted off Γ, lacks the crystal's symmetry. For 107 bulk crystals with that warning, the HSE06 gaps were within 0.1 eV of VASP's. Its effect on the slabs is untested.", "warnings": ["Nothing tests how far the two crystals would react in time, or whether this interface could be grown. Other faces, endings or oxygen contents can give very different values."], "caution": "Some of these results are doubtful; see the notes after them.", "substrate": {"formula": "YVO4", "space_group": "I4_1/amd", "lattice_lengths_A": [7.104, 7.104, 6.284], "face": "(100)", "cells_in_the_ending": 1, "outer_planes_before_relaxing": "O₂, Y₂V₂O₄ at 1.3 Å, O₂ at 2.6 Å", "on_the_relaxed_bare_face": "each element's outermost atom lies at a depth of 0.0 Å for O, 1.2 Å for V and 1.3 Å for Y", "hse06_gap_eV": 4.45, "r2scan_rvv10_gap_without_spin_orbit_coupling_eV": 3.3, "spin_orbit_coupling_included": true, "bare_ionisation_energy_eV": 8.65, "bare_electron_affinity_eV": 4.2}, "film": {"formula": "Ba2ZnAs2", "space_group": "Ibam", "lattice_lengths_A": [6.881, 13.437, 6.543], "face": "(010)", "cells_in_the_ending": 1, "outer_planes_before_relaxing": "Ba₂, As₂ at 0.4 Å, Zn₂ at 1.9 Å", "on_the_relaxed_bare_face": "each element's outermost atom lies at a depth of 0.0 Å for Ba, 0.4 Å for As and 1.9 Å for Zn", "note": "The lattice lengths are the unstrained crystal's, and the bare levels the strained film's.", "hse06_gap_eV": 1.12, "r2scan_rvv10_gap_without_spin_orbit_coupling_eV": 0.87, "spin_orbit_coupling_included": true, "bare_ionisation_energy_eV": 2.88, "bare_electron_affinity_eV": 1.77}, "fit": "1 cell of Ba₂ZnAs₂(010) on 1 of YVO₄(100), with [001] along [001], in 44.6 Å² and 112 atoms; the film is strained by +3.2% and −4.0% in the plane and +0.0% along its normal", "values": {"valence_offset_eV": 3.93, "conduction_offset_eV": 0.59, "work_of_separation_J_per_m2": 0.66, "shortest_distance_across_A": 2.78, "interface_dipole_eV": -1.84, "alignment": "staggered (type II), with the lower conduction edge in YVO₄ and the higher valence edge in Ba₂ZnAs₂"}, "standard_errors": {"valence_offset_eV": 0.2, "conduction_offset_eV": 0.2, "interface_dipole_eV": 0.2}, "definitions": {"valence_offset_eV": "The film's valence edge less the substrate's.", "conduction_offset_eV": "The film's conduction edge less the substrate's.", "work_of_separation_J_per_m2": "The energy to part the interface into two relaxed slabs, with the film still strained.", "shortest_distance_across_A": "The shortest distance between an atom of the substrate and one of the film.", "interface_dipole_eV": "How far joining raises the film's levels against the substrate's, from where a common vacuum level puts them.", "standard_errors": "Rough allowances for tied endings, a field in a slab, charge in r²SCAN's bands or a semimetal's gap on the k-mesh. They aren't statistical, and leave out the method's own error."}, "search": ["the learned potential PET-MAD, with D3's dispersion, relaxed 32 placings, and has a work of separation of 0.82 J/m² for this one", "YVO₄ ends, before relaxing and in one cell of its face, in O₂, Y₂V₂O₄ at 1.3 Å, O₂ at 2.6 Å", "Ba₂ZnAs₂ ends, before relaxing and in one cell of its face, in Ba₂, As₂ at 0.4 Å, Zn₂ at 1.9 Å"], "other_endings": [], "bonding": "shortest distance across 2.78 Å (Ba–O, the film's atom first); contacts within 1.17 times their covalent radii and 0.7 Å of both atoms' shortest: Ba–O 11.2 per nm² at 2.78–3.15 Å", "structure": {"cell_A": [[6.284, 0.0, 0.0], [0.0, 7.104, 0.0], [0.0, 0.0, 60.48]], "symbols": "O O Y Y V V O O O O O O O O Y Y V V O O O O O O O O Y Y V V O O O O O O O O Y Y V V O O O O O O O O Y Y V V O O O O O O O O Y Y V V O O O O O O Ba Ba As As Zn Zn As As Ba Ba Ba Ba As As Zn Zn As As Ba Ba Ba Ba As As Zn Zn As As Ba Ba Ba Ba As As Zn Zn As As Ba Ba", "substrate_atoms": 72, "positions_from_the_learned_potential_A": [[5.12, 3.55, 7.1], [5.88, 0.0, 7.1], [1.53, 7.1, 8.43], [3.18, 3.55, 8.43], [6.28, 3.55, 8.29], [4.73, 7.1, 8.29], [1.14, 2.25, 8.23], [3.58, 1.3, 8.24], [1.14, 4.85, 8.23], [3.58, 5.8, 8.23], [5.78, 7.1, 9.67], [5.22, 3.55, 9.66], [2.04, 7.1, 10.6], [2.68, 3.55, 10.6], [4.73, 3.55, 11.89], [6.27, 7.1, 11.89], [3.14, 7.1, 11.91], [1.58, 3.55, 11.91], [4.23, 5.8, 11.92], [0.48, 4.86, 11.92], [4.23, 1.31, 11.92], [0.49, 2.24, 11.92], [2.67, 3.55, 13.22], [2.05, 0.0, 13.22], [5.19, 3.55, 14.14], [5.81, 0.0, 14.14], [1.57, 0.0, 15.46], [3.14, 3.55, 15.46], [0.0, 3.55, 15.46], [4.71, 0.0, 15.46], [1.09, 2.24, 15.46], [3.62, 1.31, 15.46], [1.09, 4.87, 15.46], [3.62, 5.79, 15.46], [5.81, 0.0, 16.77], [5.19, 3.55, 16.77], [2.05, 0.0, 17.7], [2.67, 3.55, 17.7], [4.71, 3.55, 19.01], [0.0, 0.0, 19.01], [3.14, 0.0, 19.01], [1.57, 3.55, 19.01], [4.24, 5.79, 19.01], [0.48, 4.87, 19.01], [4.24, 1.31, 19.01], [0.48, 2.24, 19.01], [2.67, 3.55, 20.32], [2.05, 0.0, 20.32], [5.19, 3.55, 21.25], [5.81, 0.0, 21.25], [1.58, 0.01, 22.49], [3.12, 3.55, 22.51], [6.27, 3.56, 22.56], [4.71, 0.01, 22.54], [1.08, 2.25, 22.57], [3.62, 1.31, 22.54], [1.08, 4.87, 22.59], [3.63, 5.8, 22.59], [5.83, 0.04, 23.86], [5.15, 3.54, 23.88], [2.11, 0.07, 24.82], [2.61, 3.5, 24.84], [4.69, 3.63, 26.02], [0.05, 0.05, 25.95], [3.15, 0.1, 26.18], [1.58, 3.63, 26.2], [4.28, 5.9, 26.33], [0.45, 4.92, 26.05], [4.3, 1.39, 26.2], [0.45, 2.32, 26.49], [2.75, 3.82, 27.39], [2.0, 0.09, 27.43], [0.24, 5.15, 53.38], [3.38, 2.08, 53.38], [3.38, 5.76, 52.91], [0.24, 1.48, 52.91], [1.81, 0.07, 51.43], [4.96, 0.07, 51.44], [3.39, 1.5, 50.06], [0.24, 5.73, 50.06], [0.24, 2.3, 49.64], [3.39, 4.93, 49.64], [3.39, 1.44, 46.68], [0.25, 5.8, 46.68], [0.25, 2.23, 46.29], [3.39, 5.01, 46.29], [4.96, 3.62, 44.82], [1.82, 3.62, 44.82], [0.25, 5.01, 43.36], [3.39, 2.23, 43.36], [3.39, 5.8, 42.96], [0.25, 1.44, 42.96], [0.25, 4.99, 39.97], [3.39, 2.25, 39.96], [3.39, 5.78, 39.57], [0.25, 1.46, 39.57], [1.82, 0.07, 38.11], [4.96, 0.07, 38.1], [3.39, 1.45, 36.64], [0.25, 5.78, 36.64], [0.25, 2.25, 36.24], [3.39, 4.99, 36.24], [3.53, 1.33, 33.27], [0.36, 5.84, 33.21], [0.41, 2.2, 32.91], [3.5, 5.01, 32.91], [5.07, 3.59, 31.48], [1.98, 3.59, 31.49], [0.28, 4.97, 29.99], [3.6, 2.11, 30.13], [3.39, 5.6, 29.39], [0.52, 1.62, 29.43]], "relaxed_positions_A": [[5.12, 3.55, 7.1], [5.88, 0.0, 7.1], [1.53, 7.1, 8.43], [3.18, 3.55, 8.43], [6.28, 3.55, 8.29], [4.73, 7.1, 8.29], [1.14, 2.25, 8.23], [3.58, 1.3, 8.24], [1.14, 4.85, 8.23], [3.58, 5.8, 8.23], [5.78, 7.1, 9.67], [5.22, 3.55, 9.66], [2.04, 7.1, 10.6], [2.68, 3.55, 10.6], [4.73, 3.55, 11.89], [6.27, 7.1, 11.89], [3.14, 7.1, 11.91], [1.58, 3.55, 11.91], [4.23, 5.8, 11.92], [0.48, 4.86, 11.92], [4.23, 1.31, 11.92], [0.49, 2.24, 11.92], [2.67, 3.55, 13.22], [2.05, 0.0, 13.22], [5.19, 3.55, 14.14], [5.81, 0.0, 14.14], [1.57, 0.0, 15.46], [3.14, 3.55, 15.46], [0.0, 3.55, 15.46], [4.71, 0.0, 15.46], [1.09, 2.24, 15.46], [3.62, 1.31, 15.46], [1.09, 4.87, 15.46], [3.62, 5.79, 15.46], [5.81, 0.0, 16.77], [5.19, 3.55, 16.77], [2.05, 0.0, 17.7], [2.67, 3.55, 17.7], [4.71, 3.55, 19.01], [0.0, 0.0, 19.01], [3.14, 0.0, 19.01], [1.57, 3.55, 19.01], [4.24, 5.79, 19.01], [0.48, 4.87, 19.01], [4.24, 1.31, 19.01], [0.48, 2.24, 19.01], [2.67, 3.55, 20.32], [2.05, 0.0, 20.32], [5.19, 3.55, 21.25], [5.81, 0.0, 21.25], [1.58, 0.0, 22.54], [3.12, 3.55, 22.55], [6.27, 3.55, 22.56], [4.7, 0.01, 22.54], [1.08, 2.24, 22.56], [3.61, 1.31, 22.54], [1.08, 4.87, 22.58], [3.62, 5.79, 22.58], [5.82, 0.03, 23.87], [5.16, 3.54, 23.89], [2.08, 0.05, 24.82], [2.63, 3.49, 24.82], [4.69, 3.62, 26.05], [0.02, 0.04, 25.98], [3.13, 0.09, 26.18], [1.57, 3.63, 26.17], [4.28, 5.89, 26.35], [0.44, 4.92, 26.02], [4.27, 1.38, 26.2], [0.44, 2.31, 26.46], [2.73, 3.82, 27.37], [1.98, 0.09, 27.43], [0.28, 5.13, 53.39], [3.42, 2.07, 53.4], [3.42, 5.75, 52.92], [0.28, 1.46, 52.92], [1.85, 0.05, 51.45], [5.0, 0.05, 51.45], [3.42, 1.49, 50.08], [0.28, 5.71, 50.08], [0.28, 2.29, 49.66], [3.43, 4.92, 49.66], [3.43, 1.42, 46.7], [0.29, 5.79, 46.7], [0.29, 2.22, 46.3], [3.43, 5.0, 46.3], [5.0, 3.6, 44.84], [1.86, 3.61, 44.84], [0.29, 4.99, 43.37], [3.43, 2.22, 43.37], [3.43, 5.78, 42.98], [0.29, 1.42, 42.98], [0.29, 4.97, 39.98], [3.43, 2.24, 39.98], [3.43, 5.77, 39.59], [0.29, 1.44, 39.58], [1.86, 0.05, 38.12], [5.0, 0.05, 38.12], [3.43, 1.44, 36.65], [0.29, 5.77, 36.66], [0.29, 2.23, 36.26], [3.43, 4.98, 36.26], [3.56, 1.36, 33.27], [0.39, 5.85, 33.22], [0.44, 2.21, 32.9], [3.53, 5.06, 32.87], [5.1, 3.61, 31.47], [2.0, 3.61, 31.46], [0.31, 4.99, 29.97], [3.64, 2.12, 30.1], [3.42, 5.62, 29.37], [0.55, 1.63, 29.41]], "largest_force_eV_per_A": 0.061}, "notes_on_the_results": {"warnings": ["In r²SCAN's narrower gaps the two crystals' bands overlap, so charge that passes between them may make the offsets too small."]}, "run_times": ["structure search with the learned potential PET-MAD and D3 (112 atoms): 249 s on 16 vCPUs (AMD EPYC).", "r²SCAN+rVV10 potentials and edges of a bulk crystal in our DFT code, 2 runs (10 to 12 atoms): 9 to 11 s each on 16 vCPUs (AMD EPYC).", "HSE06 band edges of a bulk crystal in our DFT code, 2 runs (10 to 12 atoms): 13 to 21 s each on 16 vCPUs (AMD EPYC, Intel Xeon).", "r²SCAN+rVV10 relaxation of a slab in our DFT code, 3 runs (40 to 112 atoms): 36 to 316 s each on 16 vCPUs (AMD EPYC).", "r²SCAN+rVV10 single point of a slab in our DFT code, 3 runs (40 to 112 atoms): 45 to 234 s each on 16 vCPUs (AMD EPYC)."]}